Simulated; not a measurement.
{"formula": "SrReO2N", "space_group": "Pmma", "property": "orbital make-up of the electronic states", "method": {"name": "r²SCAN, with Löwdin's projections of the states", "program": "our DFT code", "known_error": "In our tests on 61 crystals, our DFT code and VASP agreed within 0.05 eV on a centre and 1 point on a share nine times in ten, but another choice of orbitals often changes a share by 10 to 60% of itself, and typically moves a centre by 0.1 eV, or by 0.3 for an early metal's d and 0.7 for a metal's p."}, "notes": ["Our DFT code projects the states on free atoms' orbitals, made orthogonal by Löwdin's method, and our own script averages over energy, so counts and shares are approximate.", "A shell's centre is the mean energy of the middle 80% of its filled states, over all its element's atoms, and its marks are the means around their 10% and 90% points. Its count includes its share of the bonds, so a formally empty shell has one too.", "What a shell has below the lowest energy that is counted, as in the 2s bands of N, O and F, is left out, so its count can be short.", "Energies are from the Fermi level, and states are counted down to −12 eV. A shell may have gaps between its marks, so its centre is a mean and needn't be a level. Weight in a distant band can pull a mark far out, and the centre too.", "Densities of states are of both spins, and are converged to about 5%, except beside narrow peaks and in dips. Those at the Fermi level are averaged over about 0.1 eV, so beside a steep edge they take in its tail.", "The rest of the states lies in shells that aren't named, such as most elements' outer s, or in no orbital, as between the atoms. Most metals' empty p shells aren't projected on, so their neighbours' counts and shares take in part of that weight.", "The empty d shell of Sr is projected on for the shares, and not for the counts.", "The d shell of Sr is wide enough to take in part of the neighbours' states, so its weight at the Fermi level can be too high.", "These states are calculated without spin–orbit coupling, which would split Re 5d."], "structure": {"cell": {"a": 5.557, "b": 3.959, "c": 5.595}, "sites": [["Sr", "2e", 0.25, 0, 0.2206], ["Re", "2f", 0.25, 0.5, 0.7193], ["O", "2b", 0, 0.5, 0], ["O", "2e", 0.25, 0, 0.7595], ["N", "2d", 0, 0.5, 0.5]], "relaxed_in": "r²SCAN", "starting_structure": "a guess, made by putting other elements into another crystal's structure, and relaxing or resizing it with learned potentials"}, "values": {"filled_shells": {"Re 5d": {"electrons_per_atom": 4.7, "centre_eV": -5.06, "lower_mark_eV": -8.2, "upper_mark_eV": -0.6}, "O 2p": {"electrons_per_atom": 5.1, "centre_eV": -5.13, "lower_mark_eV": -7.9, "upper_mark_eV": -2.9}, "N 2p": {"electrons_per_atom": 4.1, "centre_eV": -5.42, "lower_mark_eV": -7.9, "upper_mark_eV": -2.9}}, "states_at_the_fermi_level_per_eV_per_atom": 0.24, "mean_states_per_eV_per_atom_in_ranges_from_the_fermi_level": {"−1.5 to 0 eV": 0.22, "−0.3 to 0 eV": 0.22, "0 to 0.3 eV": 0.29, "0 to 1.5 eV": 0.26}, "shares_at_the_fermi_level_percent": {"Re 5d": 65, "O 2p": 23, "N 2p": 7, "Sr 4d": 3, "the rest": 2}, "states_at_the_fermi_level_per_eV_per_atom_of_its_element": {"Sr 4d": 0.036, "Re 5d": 0.78, "O 2p": 0.14, "N 2p": 0.08}}, "ground_state": {"method": "r²SCAN", "program": "our DFT code", "energy_above_hull_meV_per_atom": 0, "magnetic_order": "none"}, "notes_on_the_results": {"notes": ["Within 1.5 eV of the Fermi level the density of states, per eV and atom and averaged over about 0.1 eV, is highest (0.50) at the upper end of that range. Within 1.5 eV of the Fermi level it is lowest (0.077) at +0.60 eV."]}, "run_times": {"this_property": ["Our DFT code, r²SCAN single point with density of states, 2 runs (10 atoms, 441 k-points, 2,448-point k-mesh for the density of states): 20 to 21 s each on 16 vCPUs.", "Of these, the runs added for the analysis of the shells (methods run: r²SCAN) used 5.6 vCPU-minutes.", "Of these, the runs added for the analysis of the Fermi level (methods run: r²SCAN) used 5.3 vCPU-minutes.", "A calculation may also rest on runs that weren't added for it."]}}